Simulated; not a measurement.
{"material": "P6₄22 TaSi₂(0001) on P-3m1 La₂O₂Se(0001)", "family": "metals on semiconductors and insulators", "design": {"substrate": "La2O2Se", "film": "TaSi2", "fit": 1}, "method": "One abrupt interface between two stoichiometric slabs in vacuum, at 0 K, with the film strained to the substrate. Indices are on the axes of each space group's standard setting. Each crystal was relaxed beforehand in r²SCAN+rVV10 in VASP. The learned potential PET-MAD ranked its faces and endings, and with D3 chose the arrangement, and but for magnetic metals and some other magnets set the film's thinning and inner displacements and each slab's far face, which DFT holds as they are. r²SCAN+rVV10 in our DFT code (PAW, 480 eV, dipole correction) relaxed up to 6 Å on each side of the interface, and the same atoms of each slab alone, for up to three pairs of endings. The values are those of the pair with the highest work of separation less the cost of its two cuts, which is the potential's less what the bare slabs gain in DFT. Band edges are those of the unstrained bulk crystals in HSE06, plus any spin–orbit shift from r²SCAN in VASP, lined up by the atoms' potentials in each slab's middle, and followed to the interface along any field there.", "check_against_measurements": {"summary": "The barriers were compared with published measurements on 249 pairs, whatever face was measured and with a pair's two barriers related by its measured gap, and were 0.45 eV off for electrons and 0.53 for holes (root mean square), with the largest misses on wide gaps. Their differences between two substrates under one metal beat predicting none, though for electrons only narrowly without the gaps of over 5 eV, but those between two metals on one substrate didn't: they were 0.44 eV off against 0.38, though 70% of those measured at 0.2 eV or more had the right sign. The works were compared with those of 62 pairs, mostly from liquid drops on ceramics or glass and then raised by 28% (the median by which the solid metals' calculated surface energies exceed their liquids' measured surface tensions), and were 0.76 J/m² too high on average, most of all on nitrides, SiC and diamond, and their differences were worse than predicting none (1.04 against 0.54 J/m²). The dipole is unchecked. Where two metals' barriers were calculated to differ by 0.65 eV or more, the measured difference was typically a third of that, so a ranking of metals is the calculation's, and may not hold in real contacts. The 25 electron barriers that were calculated at 0.6 eV or less, with 1.5 eV or more for holes, were 0.5 eV too low on average. About a fifth of the library was added after this comparison: most of its magnets, ordered alloys and semimetals, every crystal of over 24 atoms, and those with Pr, Nd or a noble gas. Eleven electron barriers with those metals, seven of them Cr's, were then 0.77 eV off, or 0.43 without Cr on BN, which was 2.2 eV too low. Three more were stopped unfinished.", "properties": {"electron barrier": {"bar": "missed, with an error in a change of substrate of 0.63 eV, against a bar of 0.40 and 1.31 for predicting no change", "least_change_taken_as_resolved": "0.65 eV"}, "hole barrier": {"bar": "missed, with an error in a change of substrate of 0.80 eV, against a bar of 0.40 and 1.71 for predicting no change", "least_change_taken_as_resolved": "0.8 eV"}}, "failed": {"a barrier's change between two metals on one substrate": "an error of 0.44 eV, against a bar of 0.40 and 0.38 for predicting no change", "work of separation": "an error in a change of 1.04 J/m², against a bar of 0.45 and 0.54 for predicting no change"}}, "known_limit": "Against measurements of liquid metals on crystals with a gap, this method's works of separation did worse than predicting no change. They are those of ideal, clean faces, and can be many times the measured ones, above all on diamond, SiC and nitrides.", "warnings": ["Nothing tests how far the two crystals would react in time, or whether this interface could be grown. Other faces, endings or oxygen contents can give very different values."], "substrate": {"formula": "La2O2Se", "space_group": "P-3m1", "lattice_lengths_A": [4.074, 4.074, 7.153], "face": "(0001)", "cells_in_the_ending": 1, "outer_planes_before_relaxing": "O, La at 0.6 Å, Se at 2.7 Å", "on_the_relaxed_bare_face": "each element's outermost atom lies at a depth of 0.0 Å for O, 0.6 Å for La and 2.6 Å for Se", "hse06_gap_eV": 3.26, "r2scan_rvv10_gap_without_spin_orbit_coupling_eV": 2.71, "spin_orbit_coupling_included": true, "bare_ionisation_energy_eV": 4.81, "bare_electron_affinity_eV": 1.54}, "film": {"formula": "TaSi2", "space_group": "P6_422", "lattice_lengths_A": [4.767, 4.767, 6.553], "face": "(0001)", "cells_in_the_ending": 1, "outer_planes_before_relaxing": "TaSi₂, TaSi₂ at 2.2 Å", "on_the_relaxed_bare_face": "each element's outermost atom lies at a depth of 0.0 Å for Si and 0.2 Å for Ta", "note": "The lattice lengths are the unstrained crystal's, and the bare levels the strained film's.", "bare_work_function_eV": 4.28}, "fit": "3 cells of TaSi₂(0001) on 4 of La₂O₂Se(0001), with [01-10] along [11-20], in 57.5 Å² and 114 atoms; the film is strained by −1.3% and −1.3% in the plane and +0.7% along its normal", "values": {"electron_barrier_eV": 0.93, "hole_barrier_eV": 2.33, "work_of_separation_J_per_m2": 1.56, "shortest_distance_across_A": 1.77, "interface_dipole_eV": 1.8}, "standard_errors": {}, "definitions": {"electron_barrier_eV": "The substrate's conduction edge less the Fermi level.", "hole_barrier_eV": "The Fermi level less the substrate's valence edge.", "work_of_separation_J_per_m2": "The energy to part the interface into two relaxed slabs, with the film still strained.", "shortest_distance_across_A": "The shortest distance between an atom of the substrate and one of the film.", "interface_dipole_eV": "How far joining raises the film's levels against the substrate's, from where a common vacuum level puts them."}, "search": ["the learned potential PET-MAD, with D3's dispersion, relaxed 32 placings, and has a work of separation of 1.91 J/m² for this one", "La₂O₂Se ends, before relaxing and in one cell of its face, in O, La at 0.6 Å, Se at 2.7 Å", "TaSi₂ ends, before relaxing and in one cell of its face, in TaSi₂, TaSi₂ at 2.2 Å", "TaSi₂ is chiral, and the search may have laid it in either hand"], "other_endings": [], "bonding": "shortest distance across 1.77 Å (Si–O, the film's atom first); contacts within 1.17 times their covalent radii and 0.7 Å of both atoms' shortest: Si–O 1.7 per nm² at 1.77 Å, Ta–O 5.2 per nm² at 2.09–2.18 Å, Si–La 10.4 per nm² at 2.93–3.70 Å", "structure": {"cell_A": [[8.148, 0.0, 0.0], [-4.074, 7.056, 0.0], [0.0, 0.0, 46.08]], "symbols": "O La Se La O O La Se La O O La Se La O O La Se La O O La Se La O O La Se La O O La Se La O O La Se La O O La Se La O O La Se La O O La Se La O O La Se La O Ta Si Si Ta Si Si Ta Si Si Ta Si Si Ta Si Si Ta Si Si Ta Si Si Ta Si Si Ta Si Si Ta Si Si Ta Si Si Ta Si Si Ta Si Si Ta Si Si Ta Si Si Ta Si Si Ta Si Si Ta Si Si", "substrate_atoms": 60, "positions_from_the_learned_potential_A": [[-0.0, 2.35, 6.64], [2.03, 1.18, 7.18], [-0.0, 0.0, 9.26], [-0.0, 2.35, 11.33], [2.04, 1.18, 11.96], [-0.0, 2.35, 13.73], [2.04, 1.18, 14.36], [0.0, 0.0, 16.42], [-0.0, 2.35, 18.49], [2.04, 1.18, 19.12], [-0.0, 2.35, 20.89], [2.04, 1.17, 21.48], [0.05, 0.05, 23.54], [-0.17, 2.69, 25.7], [1.21, 1.01, 26.38], [-2.04, 5.88, 6.64], [-0.0, 4.7, 7.18], [-2.04, 3.53, 9.26], [-2.04, 5.88, 11.33], [-0.0, 4.7, 11.96], [-2.04, 5.88, 13.73], [-0.0, 4.7, 14.36], [-2.04, 3.53, 16.42], [-2.04, 5.88, 18.49], [-0.0, 4.7, 19.12], [-2.04, 5.88, 20.89], [-0.01, 4.7, 21.48], [6.06, 3.54, 23.53], [-2.08, 5.88, 25.79], [0.21, 5.33, 26.37], [4.07, 2.35, 6.64], [6.11, 1.18, 7.18], [4.07, 0.0, 9.26], [4.07, 2.35, 11.33], [6.11, 1.18, 11.96], [4.07, 2.35, 13.73], [6.11, 1.18, 14.36], [4.07, -0.0, 16.42], [4.07, 2.35, 18.49], [6.11, 1.18, 19.12], [4.07, 2.35, 20.89], [6.11, 1.18, 21.5], [-0.0, 7.0, 23.58], [3.88, 2.13, 25.61], [6.1, 1.17, 26.26], [2.04, 5.88, 6.64], [4.07, 4.7, 7.18], [2.04, 3.53, 9.26], [2.04, 5.88, 11.33], [4.07, 4.7, 11.96], [2.04, 5.88, 13.73], [4.07, 4.7, 14.36], [2.04, 3.53, 16.42], [2.04, 5.88, 18.49], [4.07, 4.7, 19.12], [2.04, 5.88, 20.89], [4.07, 4.72, 21.49], [2.02, 3.52, 23.67], [2.23, 5.94, 25.51], [4.83, 3.97, 26.42], [-1.3, 6.96, 39.34], [0.1, 4.62, 39.44], [1.37, 2.25, 39.44], [2.77, 2.26, 37.23], [-2.69, 6.91, 37.22], [0.09, 7.01, 37.22], [0.74, 1.08, 35.05], [-2.04, 5.79, 35.05], [3.51, 1.07, 35.05], [-1.3, 6.96, 32.85], [0.1, 4.55, 32.88], [1.4, 2.32, 32.88], [2.78, 2.27, 30.68], [-2.73, 6.95, 30.72], [0.11, 7.0, 30.66], [0.85, 1.06, 28.41], [-2.02, 5.84, 28.72], [3.59, 1.1, 28.54], [-1.3, 2.26, 39.34], [-3.97, 6.98, 39.44], [5.45, 4.6, 39.44], [-1.3, 4.61, 37.23], [5.46, 2.2, 37.22], [0.09, 2.31, 37.22], [4.81, 3.43, 35.05], [6.11, 1.09, 35.05], [-0.57, 3.43, 35.05], [-1.3, 2.25, 32.85], [4.15, 6.91, 32.88], [5.44, 4.66, 32.88], [-1.3, 4.58, 30.75], [5.46, 2.2, 30.64], [0.11, 2.25, 30.68], [4.83, 3.55, 28.46], [6.12, 1.11, 28.04], [-0.66, 3.25, 28.63], [2.77, 4.61, 39.34], [4.18, 2.27, 39.44], [1.37, 6.95, 39.44], [2.77, 6.96, 37.23], [1.38, 4.55, 37.22], [4.17, 4.66, 37.22], [0.74, 5.78, 35.05], [2.04, 3.44, 35.05], [3.51, 5.78, 35.05], [2.76, 4.62, 32.84], [4.17, 2.21, 32.85], [1.38, 7.01, 32.87], [2.75, 6.97, 30.7], [1.37, 4.55, 30.64], [4.14, 4.69, 30.66], [0.58, 5.68, 28.42], [2.12, 3.47, 28.44], [3.32, 5.87, 28.48]], "relaxed_positions_A": [[-0.0, 2.35, 6.64], [2.03, 1.18, 7.18], [-0.0, 0.0, 9.26], [0.0, 2.35, 11.33], [2.04, 1.18, 11.96], [0.0, 2.35, 13.73], [2.04, 1.18, 14.36], [0.0, 0.0, 16.42], [0.0, 2.35, 18.49], [2.04, 1.18, 19.12], [0.0, 2.35, 20.89], [2.04, 1.17, 21.51], [0.04, 0.04, 23.57], [-0.13, 2.63, 25.7], [1.33, 1.04, 26.41], [-2.04, 5.88, 6.64], [-0.0, 4.7, 7.18], [-2.04, 3.53, 9.26], [-2.04, 5.88, 11.33], [0.0, 4.7, 11.96], [-2.04, 5.88, 13.73], [0.0, 4.7, 14.36], [-2.04, 3.53, 16.42], [-2.04, 5.88, 18.49], [0.0, 4.7, 19.12], [-2.04, 5.88, 20.89], [-0.02, 4.7, 21.51], [6.06, 3.55, 23.55], [-2.05, 5.9, 25.81], [0.21, 5.2, 26.46], [4.07, 2.35, 6.64], [6.11, 1.18, 7.18], [4.07, 0.0, 9.26], [4.07, 2.35, 11.33], [6.11, 1.18, 11.96], [4.07, 2.35, 13.73], [6.11, 1.18, 14.36], [4.07, 0.0, 16.42], [4.07, 2.35, 18.49], [6.11, 1.18, 19.12], [4.07, 2.35, 20.89], [6.11, 1.18, 21.53], [-0.0, 6.99, 23.58], [3.89, 2.18, 25.59], [6.08, 1.19, 26.21], [2.04, 5.88, 6.64], [4.07, 4.7, 7.18], [2.04, 3.53, 9.26], [2.04, 5.88, 11.33], [4.07, 4.7, 11.96], [2.04, 5.88, 13.73], [4.07, 4.7, 14.36], [2.04, 3.53, 16.42], [2.04, 5.88, 18.49], [4.07, 4.7, 19.12], [2.04, 5.88, 20.89], [4.07, 4.72, 21.52], [2.0, 3.53, 23.62], [2.18, 5.89, 25.57], [4.75, 4.08, 26.43], [-1.2, 6.99, 39.43], [0.2, 4.65, 39.53], [1.47, 2.27, 39.54], [2.87, 2.28, 37.32], [-2.59, 6.93, 37.32], [0.19, 7.04, 37.32], [0.84, 1.11, 35.14], [-1.94, 5.82, 35.14], [3.61, 1.1, 35.15], [-1.2, 6.98, 32.93], [0.21, 4.58, 32.94], [1.49, 2.32, 32.92], [2.89, 2.3, 30.71], [-2.63, 6.97, 30.76], [0.2, 7.05, 30.71], [0.89, 1.07, 28.46], [-1.97, 5.83, 28.74], [3.7, 1.14, 28.51], [-1.2, 2.28, 39.43], [-3.87, 7.0, 39.53], [5.54, 4.63, 39.54], [-1.2, 4.63, 37.32], [5.56, 2.23, 37.32], [0.19, 2.34, 37.32], [4.91, 3.46, 35.14], [6.21, 1.11, 35.14], [-0.47, 3.45, 35.15], [-1.2, 2.29, 32.94], [4.26, 6.94, 32.94], [5.53, 4.68, 32.93], [-1.18, 4.63, 30.8], [5.57, 2.22, 30.7], [0.2, 2.27, 30.73], [4.89, 3.58, 28.45], [6.18, 1.04, 27.97], [-0.68, 3.19, 28.67], [2.87, 4.64, 39.43], [4.27, 2.3, 39.53], [1.47, 6.98, 39.54], [2.87, 6.99, 37.32], [1.48, 4.58, 37.32], [4.27, 4.69, 37.32], [0.84, 5.81, 35.14], [2.14, 3.46, 35.14], [3.61, 5.8, 35.15], [2.87, 4.64, 32.92], [4.27, 2.24, 32.9], [1.47, 7.04, 32.93], [2.85, 6.97, 30.78], [1.48, 4.57, 30.69], [4.26, 4.7, 30.69], [0.69, 5.72, 28.52], [2.22, 3.47, 28.42], [3.38, 5.96, 28.48]], "largest_force_eV_per_A": 0.075}, "run_times": ["structure search with the learned potential PET-MAD and D3 (114 atoms): 108 s on 16 vCPUs (Intel Xeon).", "r²SCAN+rVV10 potentials and edges of a bulk crystal in our DFT code (5 atoms): 5 s on 16 vCPUs (AMD EPYC).", "HSE06 band edges of a bulk crystal in our DFT code (5 atoms): 7 s on 16 vCPUs (AMD EPYC).", "r²SCAN+rVV10 relaxation of a slab in our DFT code, 3 runs (54 to 114 atoms): 49 to 408 s each on 16 vCPUs (AMD EPYC).", "r²SCAN+rVV10 single point of a slab in our DFT code, 3 runs (54 to 114 atoms): 44 to 390 s each on 16 vCPUs (AMD EPYC)."]}